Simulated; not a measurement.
{"formula": "MgZn3(CO3)4", "space_group": "R-3", "property": "phonon spectrum", "method": {"name": "harmonic phonons by finite displacements in r²SCAN", "program": "The DFT code for the forces and phonopy 4.13 for the interpolation, with our own scripts for the force constants and sums", "known_error": "In our tests of r²SCAN on insulators without moments, the highest optical frequency at Γ, without any longitudinal shift, was typically 1.3% from the measured one (91 crystals) and the entropy at 298 K 1.2% (62), with nine in ten within about 6 and 4%, but one soft polar mode was 30% too low."}, "notes": ["The force constants are from frozen waves at 4 distinct wavevectors, on a superlattice that is at least 9 Å across.", "The LO–TO splitting is from Born charges and ε∞ found by perturbation theory with r²SCAN.", "The optical frequencies at Γ are without the shift of the longitudinal modes.", "On a superlattice under 10 Å across the displacements may be off by 5% or more, since it has few of the long waves on which they rest.", "The sums over the modes are given whether or not the crystal survives to each temperature, and leave out anharmonicity and thermal expansion.", "An instability between the calculated wavevectors could be missed, as could a weak one to a uniform strain.", "The Debye temperature is that of a Debye spectrum with the same mean frequency, and can lie far from the usual one, which rests on the sound waves.", "The dispersion's lines are in the reciprocal axes of the conventional cell, and run from Γ up to the wave that doubles the primitive cell. A point with * is interpolated, which is least sure for the lowest branches, and can make a real mode imaginary. At ζ = 0 the longitudinal modes have their shift for that direction. On a superlattice under 10 Å across, a low mode with * can be off by half or more, as one was in our test of HfVGe.", "Wavevectors q are in the reciprocal axes of the conventional cell.", "The remaining notes are on the crystal's structure and ground state.", "The gap in r²SCAN is typically 20 to 30% too narrow, by our tests."], "structure": {"cell": {"a": 4.647, "c": 29.899}, "sites": [["Mg", "3a", 0, 0, 0], ["Zn", "3b", 0, 0, 0.5], ["Zn", "6c", 0, 0, 0.2502], ["C", "6c", 0, 0, 0.125], ["C", "6c", 0, 0, 0.375], ["O", "18f", 0.0003, 0.2767, 0.875], ["O", "18f", 0.0041, 0.7256, 0.6251]], "relaxed_in": "r²SCAN", "starting_structure": "a guess, made by putting other elements into another crystal's structure, and relaxing or resizing it with learned potentials"}, "values": {"has_imaginary_modes": false, "highest_frequency_cm-1": 1584, "optical_frequencies_at_gamma_cm-1": [107, 107, 111, 111, 163, 169, 174, 174, 193, 199, 199, 202, 202, 213, 213, 254, 256, 256, 271, 292, 292, 299, 299, 304, 306, 318, 318, 349, 356, 356, 378, 400, 429, 727, 727, 733, 733, 735, 735, 740, 740, 851, 859, 869, 870, 1098, 1098, 1102, 1103, 1412, 1412, 1415, 1415, 1427, 1427, 1436, 1436], "highest_longitudinal_frequency_at_gamma_cm-1": 1584, "frequencies_at_zone_boundary_cm-1": {"q = (0, 0, 3/2)": [56, 56, 57, 57, 96, 107, 146, 146, 160, 160, 200, 200, 203, 203, 208, 213, 213, 236, 249, 256, 256, 288, 290, 290, 297, 301, 301, 305, 318, 318, 356, 356, 377, 390, 397, 450, 727, 727, 731, 731, 737, 737, 739, 739, 859, 864, 871, 880, 1098, 1098, 1102, 1103, 1412, 1412, 1415, 1415, 1427, 1427, 1436, 1436], "q = (0, 1/2, 1)": [117, 118, 129, 134, 135, 137, 147, 169, 174, 178, 184, 189, 210, 218, 219, 226, 242, 250, 261, 265, 268, 274, 276, 306, 308, 308, 319, 319, 330, 341, 346, 352, 366, 368, 378, 391, 709, 712, 714, 717, 727, 730, 734, 734, 854, 855, 861, 863, 1094, 1095, 1100, 1101, 1421, 1442, 1448, 1454, 1486, 1518, 1530, 1541], "q = (1/2, 0, 1/2)": [117, 125, 126, 134, 135, 137, 152, 158, 163, 176, 190, 211, 211, 217, 218, 224, 237, 245, 258, 260, 264, 286, 292, 298, 300, 309, 314, 323, 327, 340, 351, 358, 366, 367, 375, 390, 709, 711, 714, 717, 727, 730, 734, 735, 854, 855, 861, 863, 1094, 1095, 1100, 1101, 1422, 1430, 1466, 1472, 1476, 1486, 1543, 1546]}, "dispersion_cm-1": {"(ζ, 0, 0)": {"ζ = 0": [0, 0, 0, 107, 107, 111, 111, 163, 169, 175, 178, 193, 199, 202, 202, 213, 213, 230, 254, 256, 260, 271, 292, 299, 299, 304, 306, 312, 318, 318, 349, 356, 378, 400, 414, 429, 727, 727, 733, 733, 735, 735, 740, 743, 851, 859, 869, 870, 1098, 1098, 1102, 1103, 1412, 1415, 1415, 1421, 1427, 1436, 1436, 1584], "ζ = 3/4*": [80, 90, 98, 101, 134, 141, 152, 161, 172, 177, 182, 200, 203, 211, 214, 225, 228, 242, 248, 257, 271, 278, 280, 294, 297, 302, 318, 322, 328, 334, 344, 357, 368, 375, 389, 411, 716, 721, 725, 726, 730, 732, 736, 737, 854, 857, 862, 864, 1094, 1096, 1100, 1101, 1413, 1422, 1443, 1446, 1458, 1481, 1489, 1553], "ζ = 3/2": [117, 118, 129, 134, 135, 137, 147, 169, 174, 178, 184, 189, 210, 218, 219, 226, 242, 250, 261, 265, 268, 274, 276, 306, 308, 308, 319, 319, 330, 341, 346, 352, 366, 368, 378, 391, 709, 712, 714, 717, 727, 730, 734, 734, 854, 855, 861, 863, 1094, 1095, 1100, 1101, 1421, 1442, 1448, 1454, 1486, 1518, 1530, 1541]}, "(ζ, ζ, 0)": {"ζ = 0": [0, 0, 0, 107, 107, 111, 111, 163, 169, 175, 178, 193, 199, 202, 202, 213, 213, 230, 254, 256, 260, 271, 292, 299, 299, 304, 306, 312, 318, 318, 349, 356, 378, 400, 414, 429, 727, 727, 733, 733, 735, 735, 740, 743, 851, 859, 869, 870, 1098, 1098, 1102, 1103, 1412, 1415, 1415, 1421, 1427, 1436, 1436, 1584], "ζ = 1/3*": [125, 126, 127, 134, 135, 146, 147, 171, 181, 184, 188, 190, 198, 214, 232, 240, 258, 261, 261, 265, 267, 280, 282, 289, 298, 305, 310, 322, 328, 340, 347, 353, 358, 371, 378, 379, 715, 715, 718, 719, 721, 723, 727, 727, 855, 855, 862, 862, 1095, 1095, 1101, 1101, 1439, 1447, 1448, 1461, 1507, 1518, 1521, 1523], "ζ = 1/2": [117, 118, 129, 134, 135, 137, 147, 169, 174, 178, 184, 189, 210, 218, 219, 226, 242, 250, 261, 265, 268, 274, 276, 306, 308, 308, 319, 319, 330, 341, 346, 352, 366, 368, 378, 391, 709, 712, 714, 717, 727, 730, 734, 734, 854, 855, 861, 863, 1094, 1095, 1100, 1101, 1421, 1442, 1448, 1454, 1486, 1518, 1530, 1541]}, "(0, 0, ζ)": {"ζ = 0": [0, 0, 0, 107, 107, 111, 111, 169, 175, 175, 189, 199, 199, 202, 202, 213, 213, 235, 256, 256, 258, 271, 292, 292, 299, 299, 304, 306, 318, 318, 356, 356, 378, 387, 400, 450, 727, 727, 733, 733, 735, 735, 740, 740, 859, 866, 869, 880, 1098, 1098, 1102, 1103, 1412, 1412, 1415, 1415, 1427, 1427, 1436, 1436], "ζ = 3/4*": [29, 29, 52, 83, 83, 131, 131, 144, 169, 169, 198, 198, 202, 205, 205, 212, 212, 235, 253, 256, 256, 279, 291, 291, 300, 300, 302, 306, 318, 318, 356, 356, 378, 388, 399, 450, 727, 727, 732, 732, 736, 736, 740, 740, 859, 865, 870, 880, 1098, 1098, 1102, 1103, 1412, 1412, 1415, 1415, 1427, 1427, 1436, 1436], "ζ = 3/2": [56, 56, 57, 57, 96, 107, 146, 146, 160, 160, 200, 200, 203, 203, 208, 213, 213, 236, 249, 256, 256, 288, 290, 290, 297, 301, 301, 305, 318, 318, 356, 356, 377, 390, 397, 450, 727, 727, 731, 731, 737, 737, 739, 739, 859, 864, 871, 880, 1098, 1098, 1102, 1103, 1412, 1412, 1415, 1415, 1427, 1427, 1436, 1436]}}, "density_of_states": {"bin_width_cm-1": 100, "percent_of_modes": [2, 18, 21, 18, 1, 0, 0, 13, 7, 0, 4, 2, 0, 0, 10, 4]}, "mean_frequency_cm-1": 571, "mean_frequency_by_element_cm-1": {"Mg": 312, "Zn": 165, "C": 1024, "O": 543}, "debye_temperature_of_the_mean_frequency_K": 1095, "widest_gap_cm-1": 306, "branch_groups": [{"branches": 36, "range_cm-1": [0, 451], "kinetic_energy_percent": {"O": 60, "Zn": 25}}, {"branches": 8, "range_cm-1": [709, 743], "kinetic_energy_percent": {"O": 93}}, {"branches": 4, "range_cm-1": [851, 880], "kinetic_energy_percent": {"C": 76, "O": 24}}, {"branches": 4, "range_cm-1": [1094, 1103], "kinetic_energy_percent": {"O": 100}}, {"branches": 8, "range_cm-1": [1409, 1584], "kinetic_energy_percent": {"C": 73, "O": 26}}], "zero_point_energy_meV_per_atom": 106.2, "vibrational_free_energy_meV_per_atom": {"50 K": 106, "100 K": 105, "200 K": 98, "298 K": 86, "600 K": 17, "1000 K": -122}, "vibrational_entropy_J_per_K_mol_atoms": {"50 K": 0.6, "100 K": 3.3, "200 K": 9.7, "298 K": 15.1, "600 K": 27.8, "1000 K": 38.9}, "isochoric_heat_capacity_J_per_K_mol_atoms": {"50 K": 1.8, "100 K": 6.3, "200 K": 12.1, "298 K": 15.3, "600 K": 20.5, "1000 K": 23.0}, "isochoric_specific_heat_at_298_K_J_per_g_K": 0.666, "mean_on_site_force_constant_N_per_m": {"Mg": 155, "Zn": 128, "C": 909, "O": 411}, "rms_displacement_along_one_axis_at_298_K_Å": {"Mg": 0.076, "Zn": 0.08, "C": 0.07, "O": 0.082}, "rms_displacement_along_one_axis_at_0_K_Å": {"Mg": 0.051, "Zn": 0.042, "C": 0.049, "O": 0.056}, "rms_displacement_by_axis_at_298_K_Å": {"Mg": {"c": 0.079, "perpendicular to c": 0.074}, "Zn": {"c": 0.084, "perpendicular to c": 0.078}, "C": {"c": 0.076, "perpendicular to c": 0.068}, "O": {"c": 0.094, "perpendicular to c": 0.075}}}, "ground_state": {"method": "r²SCAN", "program": "dft", "energy_above_hull_meV_per_atom": 0, "magnetic_order": "none"}, "notes_on_the_results": {"notes": ["The zone's boundary is listed only where a wave doubles the cell. The softest mode there has 55% of its kinetic energy on Zn and 36% on O, and moves the atoms mostly perpendicular to c. Zn moves furthest."]}, "run_times": {"this_property": ["r²SCAN single point (20 atoms, 128 k-points): 15 s on 4 vCPUs (AMD EPYC).", "r²SCAN single point, 95 runs: from 9 s (20 atoms, 128 k-points) to 26 s (40 atoms, 64 k-points) on 16 vCPUs, summing to 29 min.", "r²SCAN DFPT permittivity and Born charges with their ground state (20 atoms, 50 k-points, further k-points of its own for the field's response): 11 s on 16 vCPUs (AMD EPYC).", "phonopy, phonon spectrum and thermal properties from given force constants (20 atoms): 12 s on 4 vCPUs (AMD EPYC).", "phonopy, phonon density of states from given force constants (20 atoms): 7 s on 4 vCPUs (AMD EPYC).", "phonopy, phonon dispersion from given force constants (20 atoms): 2 s on 4 vCPUs (AMD EPYC).", "Together these used 7.9 vCPU-hours."]}}